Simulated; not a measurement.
{"capacitor": "A film of polar (Pca2₁) Hf₀.₅Zr₀.₅O₂ (001), 8 cation planes thick, at the polar bulk's lattice, between Ta-ended TaC(111) electrodes, polarised upwards, with one O moved from the film's outermost layer into the electrode at the bottom face", "model": "It's a periodic stack at 0 K, which starts as one domain with abrupt, coherent interfaces, though the search may move their outermost anions. One slab of the electrode joins the film's top to the next image's bottom, which shorts the capacitor. The cell's area is 79.2 Å², each plane has 6 of the film's cations, and the electrodes are strained onto it. The alloy is one ordered arrangement, with the same composition in every layer, so its gap can differ from a random alloy's. Unless a change is named, the film starts stoichiometric, with each face ending in half of a plane of O, one for each outermost cation. Polarisation is counted from the cubic fluorite's, with every O kept between its two planes of cations.", "method": "Plane-wave PAW DFT in VASP 6.6.1 at 520 eV, with 2 irreducible k-points, Gaussian smearing of 0.15 eV and no spin. For each face the learned potential PET-MAD proposed structures, from a basin-hopping search of the registry and the outermost atoms' places, at one orientation of the electrode. Where it found several low ones, they were ranked by three DFT steps each, in a film of 6 cation planes whose middle was held as in the bulk. The whole stack's atoms and its third cell vector were then relaxed in r²SCAN+rVV10, with PET-MAD proposing the steps. Every other method is a single point on that structure. In that relaxed stack PET-MAD tried 18 anions to take, 24 places for the atom and 99 starts in which it takes the site of one of the electrode's own non-metal atoms, which goes to the face. After three DFT steps its best starts had 4.87 eV, 5.16 eV and 0.00 eV over the one that was relaxed in r²SCAN+rVV10, as a neutral cell. The defect repeats every 79 Å² (1.3×10¹⁴ cm⁻²), with its nearest image 5.2 Å away. A defect can trade electrons with the electrodes, and a charged one is then a sheet of charge, which can cost more than a dilute one would. No atom enters or leaves the cell. Where atoms took each other's sites, the defect is given where it ended. The emptied site is carried with the cation planes beside it. The bands' shifts are those of the electrostatic potential at the cations. A barrier is the distance from the Fermi level to the film's band edge, extrapolated to its outermost cations along the straight line of the electrostatic potential at its middle's atoms, whose slope is the field. In a polar (001) fluorite that line is fitted with a tail from each face, which falls to 31% a plane, so its field is the one that the middle would have without the faces' distortions. r²SCAN+rVV10's edges are those of a crystal that repeats the film's middle, on a Γ-centred mesh and without spin–orbit coupling. A layer's offset is null where it lacks a fifth or more of the bulk's anions. The outermost layer has the O on both sides of the outermost cations.", "known_errors": "Against measurements of which electrode takes more oxygen from Hf₀.₅Zr₀.₅O₂, three of four pairs are in the right order, which just misses our mark. TiN rightly comes before RuO₂, Mo and Pt, but W wrongly comes after Pt, by 0.3 eV (9%). Faces of nearly the same energy can have very different barriers, and the search can miss a lower one. Between HfO₂, Hf₀.₅Zr₀.₅O₂ and ZrO₂ on one electrode, beyond the usual shift between those films, 30% of the barriers differed by over 0.25 eV (14% of their mean), and the worst by 2.5 eV, which can reverse the change on switching. So such a difference may come from the face that was found, and not from the film or electrode.", "numerical_checks": "The relaxation took 7 DFT points, and left a largest force of 0.031 eV/Å. A single point with spin ended with no moment over 0.05 µB.", "doubts": ["Some of these results are doubtful; see the notes after them."], "the_film's_bulk": {"lattice": "stress-free", "atoms_in_its_cell": 12, "that_cell's_r²SCAN+rVV10_edges_A": [5.245, 5.035, 5.057], "angles_deg": [90.0, 90.0, 90.0], "gaps_eV": {"r²SCAN+rVV10": 4.59, "PBEsol": 4.03, "LDA": 3.97, "RPBE": 4.14, "TASK": 5.33, "HSE06": 5.75}, "the_polar_phase's_r²SCAN+rVV10_polarisation_across_the_film_uC_per_cm2": 54.7, "its_PBEsol_optical_permittivity": 5.22}, "the_electrodes": {"crystal": "rock-salt TaC", "face": "Ta-ended TaC(111)", "r²SCAN+rVV10_bulk_a_b_c_A": [4.454, 4.454, 4.454], "principal_strains_to_fit_the_film_percent": [-3.8, -4.1], "atomic_planes": 7, "atoms_in_its_first_plane": {"Ta": 10}}, "an_exchange_of_atoms": "The moved O has taken the site of one of the electrode's C, which ended 2.8 Å from the emptied site, at a height of -1.5 Å. So the energy is that of this exchange, which can be several eV under that of a vacancy and an interstitial.", "energy_to_make_it_eV": {"r²SCAN+rVV10": 2.35, "PBEsol": 2.29, "LDA": 2.34, "RPBE": 2.11, "the_methods_agree_in_sign": "yes", "PBEsol_on_a_finer_k-mesh": 2.31, "r²SCAN+rVV10_with_spin": 2.39}, "without_the_defect": {"outcome": "It stays polar, with 111% of the bulk's polarisation across its middle.", "r²SCAN+rVV10_barriers_at_the_bottom_and_top_eV": {"for_electrons": [1.03, 1.79], "for_holes": [3.6, 2.84]}, "r²SCAN+rVV10_upward_field_MV_per_cm": 4.3}, "r²SCAN+rVV10_surroundings": {"the_emptied_site": {"height_above_the_bottom_cation_plane_A": -1.58, "its_nearest_atoms_before_A": "Ta 2.12; Hf 2.15; Ta 2.22; Ta 2.29; O 2.52; C 2.65; Zr 2.72; O 2.77", "and_after_A": "Hf 2.17; Ta 2.24; Ta 2.26; Ta 2.29; O 2.40; C 2.64; Zr 2.69; C 2.83"}, "the_moved_or_added_atom": {"height_above_the_bottom_cation_plane_A": -4.22, "its_nearest_atoms_A": "Ta 2.16; Ta 2.19; Ta 2.21; Ta 2.32; Ta 2.36; Ta 2.36; O 2.57; C 2.93", "Bader_charge_e": -1.39, "depth_past_the_electrode's_first_plane_of_metal_A": 1.27}, "electrons_that_the_electrode's_own_atoms_gain_at_the_bottom_and_top_by_Bader": [0.22, -0.02], "cation_planes_from_the_bottom": {"height_A": [0.0, 2.49, 5.02, 7.55, 10.07, 12.59, 15.1, 17.6], "cations'_offset_above_their_layer's_anions_A": [null, 0.3, 0.32, 0.32, 0.32, 0.33, 0.32, null], "that_offset_in_the_bulk_A": [0.29, 0.29, 0.29, 0.29, 0.29, 0.29, 0.29, 0.29], "states_at_the_Fermi_level_per_eV_and_cation": [0.12, 0.0076, 0.00052, 6.2e-05, 7.2e-05, 0.0011, 0.01, 0.25], "cations'_mean_Bader_charge_e": [2.39, 2.66, 2.67, 2.67, 2.67, 2.67, 2.66, 2.18], "that_offset_without_the_defect_A": [null, 0.3, 0.31, 0.32, 0.32, 0.33, 0.32, null], "the_defect's_shift_of_the_bands_against_the_Fermi_level_eV": [0.04, -0.01, -0.02, -0.02, -0.01, 0.0, 0.01, 0.02]}}, "r²SCAN+rVV10_structure": {"formula": "O96Hf24Zr24Ta40C30", "cell_A": [[5.245, 0.0, 0.0], [0.005, 15.105, 0.0], [2.422, 3.119, 31.027]], "only_these_atoms_are_printed": "those within 4.5 Å of the defect", "the_emptied_site_x_y_z_A": [0.94, 11.11, -1.58], "atoms_x_y_z_A": "Ta 3.54 6.55 -8.24; C 1.82 6.55 -6.92; C 4.43 8.05 -6.91; C 4.43 5.04 -6.90; C 1.80 9.58 -6.89; C 1.80 3.51 -6.89; Ta 0.16 6.55 -5.69; Ta 2.65 8.13 -5.67; Ta 2.64 4.95 -5.66; Ta 0.03 9.56 -5.55; Ta 2.68 11.09 -5.54; Ta 0.02 3.55 -5.54; Ta 0.05 12.58 -5.53; C 0.94 8.04 -4.25; C 0.92 5.08 -4.25; C 0.94 14.12 -4.25; C 3.54 9.50 -4.23; O 3.56 6.57 -4.22; C 0.91 11.05 -4.21; C 3.58 12.59 -4.21; C 3.54 3.59 -4.20; Ta 1.80 12.59 -3.01; Ta 4.38 10.99 -2.97; Ta 1.81 3.61 -2.97; Ta 1.80 9.53 -2.95; Ta 4.50 14.08 -2.95; Ta 1.76 6.55 -2.93; Ta 4.42 5.07 -2.93; Ta 4.47 8.07 -2.91; O 3.55 6.61 -1.64; O 0.87 5.09 -1.59; O 0.99 8.06 -1.56; C 0.96 13.93 -1.50; O 3.56 9.36 -1.49; O 3.63 3.77 -1.44; Zr 2.34 12.82 -0.04; Hf 4.99 10.16 -0.03; Hf 5.13 15.10 -0.02; Zr 2.44 7.66 0.00; O 3.34 11.10 0.67; O 0.71 11.75 0.72; O 1.33 9.12 1.06; O 3.99 13.72 1.09; O 3.97 8.64 1.10; O 1.33 14.18 1.25; Hf 0.11 12.77 2.48"}, "notes_on_the_results": {"doubts": ["Atoms near the defect ended up to 8.1 Å from their sites, so the energy includes their moving, and it may be spread over several sites."]}, "run_times": ["r²SCAN+rVV10 relaxation of the film's bulk crystal in VASP (12 atoms): 974 s on 32 vCPUs (AMD EPYC).", "r²SCAN+rVV10, PBEsol, LDA, RPBE, TASK band edges of the film's bulk crystal in VASP (12 atoms): 110 s on 32 vCPUs (AMD EPYC).", "HSE06 band edges of the film's bulk crystal in VASP (12 atoms): 2,856 s on 32 vCPUs (AMD EPYC).", "r²SCAN+rVV10 Berry phases and PBEsol optical permittivity of the film's bulk crystal in VASP (12 atoms): 1,084 s on 32 vCPUs (AMD EPYC).", "r²SCAN+rVV10 relaxation of an electrode's bulk crystal in VASP (8 atoms): 668 s on 16 vCPUs (AMD EPYC).", "search for an interface's structure with the learned potential PET-MAD, 2 runs (142 atoms): 643 to 833 s each on 32 vCPUs (AMD EPYC, Intel Xeon).", "first relaxation of a capacitor with the learned potential PET-MAD, 8 runs (178 to 214 atoms): 16 to 41 s each on 8 vCPUs (AMD EPYC).", "r²SCAN+rVV10 relaxation of a capacitor in VASP, with steps from PET-MAD, 13 runs (178 to 214 atoms): 1,718 to 7,786 s each on 32 vCPUs (AMD EPYC, Intel Xeon).", "search for a defect's site with the learned potential PET-MAD, 2 runs (214 atoms): 353 to 385 s each on 32 vCPUs (AMD EPYC, Intel Xeon).", "r²SCAN+rVV10 single point of a capacitor in VASP, with Bader charges by critic2, 2 runs (214 atoms): 1,840 to 3,069 s each on 32 vCPUs (AMD EPYC, Intel Xeon).", "PBEsol, LDA, RPBE single points of a capacitor in VASP, 2 runs (214 atoms): 1,947 to 2,057 s each on 32 vCPUs (AMD EPYC, Intel Xeon).", "PBEsol single point of a capacitor in VASP, 2 runs (214 atoms): 1,639 to 1,958 s each on 32 vCPUs (AMD EPYC, Intel Xeon).", "r²SCAN+rVV10 single point of a capacitor with spin in VASP, 2 runs (214 atoms): 4,596 to 5,502 s each on 32 vCPUs (AMD EPYC, Intel Xeon).", "TASK single point of a capacitor in VASP (214 atoms): 1,449 s on 32 vCPUs (Intel Xeon).", "r²SCAN+rVV10 band edges and Berry phase of a crystal that repeats the film's middle in VASP (12 atoms): 99 s on 32 vCPUs (AMD EPYC)."]}